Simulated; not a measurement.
{"material": "R-3m CuAlO₂(01-12) on Fm-3m BaSe(100)", "family": "junctions of semiconductors and insulators", "design": {"substrate": "BaSe", "film": "CuAlO2", "fit": 1}, "method": "One abrupt interface between two stoichiometric slabs in vacuum, at 0 K, with the film strained to the substrate. Indices are on the axes of each space group's standard setting. Each crystal was relaxed beforehand in r²SCAN+rVV10 in VASP. The learned potential PET-MAD ranked its faces and endings, and with D3 chose the arrangement, and but for magnetic metals and some other magnets set the film's thinning and inner displacements and each slab's far face, which DFT holds as they are. r²SCAN+rVV10 in our DFT code (PAW, 480 eV, dipole correction) relaxed up to 6 Å on each side of the interface, and the same atoms of each slab alone, for up to three pairs of endings. The values are those of the pair with the highest work of separation less the cost of its two cuts, which is the potential's less what the bare slabs gain in DFT. Band edges are those of the unstrained bulk crystals in HSE06, plus any spin–orbit shift from r²SCAN in VASP, lined up by the atoms' potentials in each slab's middle, and followed to the interface along any field there.", "check_against_measurements": {"summary": "The valence offsets were compared with published measurements on 103 pairs, whatever face was measured, and the conduction offsets on 40, many of them derived from measured gaps. They were 0.91 and 0.93 eV off (root mean square). Half of the valence offsets were within 0.38 eV, but 19 missed by over 1 eV, and the worst by 3.9 eV. Sorted afterwards, those with a face that is said to be made neutral by a partly filled plane, or with a warning of a field, did no better than predicting no change, and those with a gap of over 6 eV were about 1.2 eV off. The work and the dipole are unchecked. About a fifth of the library was added after this comparison: most of its magnets, ordered alloys and semimetals, every crystal of over 24 atoms, and those with Pr, Nd or a noble gas.", "properties": {"valence offset": {"bar": "missed, with a mean error in a change of 0.92 eV, against a bar of 0.35 and 1.76 for predicting no change", "least_change_taken_as_resolved": "0.95 eV"}, "conduction offset": {"bar": "missed, with a mean error in a change of 0.70 eV, against a bar of 0.35 and 1.42 for predicting no change", "least_change_taken_as_resolved": "0.95 eV"}}}, "known_limit": "Our DFT code often warns that a k-mesh, which is shifted off Γ, lacks the crystal's symmetry. For 107 bulk crystals with that warning, the HSE06 gaps were within 0.1 eV of VASP's. Its effect on the slabs is untested.", "warnings": ["Nothing tests how far the two crystals would react in time, or whether this interface could be grown. Other faces, endings or oxygen contents can give very different values."], "substrate": {"formula": "BaSe", "space_group": "Fm-3m", "lattice_lengths_A": [6.609, 6.609, 6.609], "face": "(100)", "cells_in_the_ending": 1, "outer_planes_before_relaxing": "BaSe, BaSe at 3.3 Å", "on_the_relaxed_bare_face": "each element's outermost atom lies at a depth of 0.0 Å for Se and 0.0 Å for Ba", "hse06_gap_eV": 2.67, "r2scan_rvv10_gap_without_spin_orbit_coupling_eV": 2.31, "spin_orbit_coupling_included": true, "bare_ionisation_energy_eV": 4.76, "bare_electron_affinity_eV": 2.09}, "film": {"formula": "CuAlO2", "space_group": "R-3m", "lattice_lengths_A": [2.834, 2.834, 16.945], "face": "(01-12)", "cells_in_the_ending": 1, "outer_planes_before_relaxing": "O, CuAl at 0.5 Å, O at 1.0 Å, O at 2.4 Å", "on_the_relaxed_bare_face": "each element's outermost atom lies at a depth of 0.0 Å for O, 0.5 Å for Cu and 0.5 Å for Al", "note": "The lattice lengths are the unstrained crystal's, and the bare levels the strained film's.", "hse06_gap_eV": 3.5, "r2scan_rvv10_gap_without_spin_orbit_coupling_eV": 2.24, "spin_orbit_coupling_included": true, "bare_ionisation_energy_eV": 5.79, "bare_electron_affinity_eV": 2.29}, "fit": "5 cells of CuAlO₂(01-12) on 4 of BaSe(100), with [20-2-1] along [001], in 87.4 Å² and 208 atoms; the film is strained by +4.3% and +0.5% in the plane and −1.2% along its normal", "values": {"valence_offset_eV": -0.51, "conduction_offset_eV": 0.32, "work_of_separation_J_per_m2": 0.56, "shortest_distance_across_A": 2.71, "interface_dipole_eV": 0.51, "alignment": "straddling (type I), with the lower conduction edge in BaSe and the higher valence edge in BaSe"}, "standard_errors": {}, "definitions": {"valence_offset_eV": "The film's valence edge less the substrate's.", "conduction_offset_eV": "The film's conduction edge less the substrate's.", "work_of_separation_J_per_m2": "The energy to part the interface into two relaxed slabs, with the film still strained.", "shortest_distance_across_A": "The shortest distance between an atom of the substrate and one of the film.", "interface_dipole_eV": "How far joining raises the film's levels against the substrate's, from where a common vacuum level puts them."}, "search": ["the learned potential PET-MAD, with D3's dispersion, relaxed 32 placings, and has a work of separation of 0.56 J/m² for this one", "BaSe ends, before relaxing and in one cell of its face, in BaSe, BaSe at 3.3 Å", "CuAlO₂ ends, before relaxing and in one cell of its face, in O, CuAl at 0.5 Å, O at 1.0 Å, O at 2.4 Å"], "other_endings": [], "bonding": "shortest distance across 2.71 Å (Al–Se, the film's atom first); contacts within 1.17 times their covalent radii and 0.7 Å of both atoms' shortest: Al–Se 1.1 per nm² at 2.71 Å, O–Ba 4.6 per nm² at 2.81–2.94 Å, Cu–Ba 3.4 per nm² at 3.20–3.66 Å, Al–Ba 1.1 per nm² at 3.36 Å", "structure": {"cell_A": [[4.673, 4.673, 0.0], [-9.347, 9.347, 0.0], [0.0, 0.0, 50.4]], "symbols": "Ba Se Ba Se Ba Se Ba Se Ba Se Ba Se Ba Se Ba Se Ba Se Ba Se Ba Se Ba Se Ba Se Ba Se Ba Se Ba Se Ba Se Ba Se Ba Se Ba Se Ba Se Ba Se Ba Se Ba Se O Cu Al O O Cu Al O O Cu Al O O Cu Al O O Cu Al O O Cu Al O O Cu Al O O Cu Al O O Cu Al O O Cu Al O O Cu Al O O Cu Al O O Cu Al O O Cu Al O O Cu Al O O Cu Al O O Cu Al O O Cu Al O O Cu Al O O Cu Al O O Cu Al O O Cu Al O O Cu Al O O Cu Al O O Cu Al O O Cu Al O O Cu Al O O Cu Al O O Cu Al O O Cu Al O O Cu Al O O Cu Al O O Cu Al O O Cu Al O O Cu Al O O Cu Al O O Cu Al O O Cu Al O O Cu Al O O Cu Al O", "substrate_atoms": 48, "positions_from_the_learned_potential_A": [[-2.33, 7.01, 7.06], [-4.67, 4.68, 7.03], [-4.67, 4.68, 10.29], [-2.34, 7.02, 10.29], [-2.34, 7.01, 13.61], [-4.67, 4.67, 13.61], [-4.67, 4.67, 16.91], [-2.34, 7.01, 16.91], [-2.31, 7.04, 20.3], [-4.66, 4.71, 20.25], [-4.51, 4.7, 23.62], [-2.24, 7.06, 23.65], [-7.01, 7.01, 7.06], [-4.67, 9.35, 7.03], [-4.67, 9.35, 10.29], [-7.01, 7.02, 10.29], [-2.34, 11.68, 13.61], [-4.67, 9.35, 13.61], [-4.67, 9.35, 16.91], [-2.34, 11.68, 16.91], [-2.36, 11.64, 20.32], [-4.69, 9.3, 20.25], [-4.85, 9.27, 23.61], [-2.55, 11.61, 23.78], [2.34, 2.34, 7.06], [0.0, 0.01, 7.03], [0.0, 0.01, 10.29], [2.34, 2.34, 10.29], [-7.01, 11.68, 13.61], [0.0, 0.0, 13.61], [0.0, 0.0, 16.91], [-7.01, 11.68, 16.91], [-7.03, 11.63, 20.15], [-4.7, 13.96, 20.17], [4.54, 4.61, 23.38], [2.21, 2.21, 23.25], [-2.33, 2.34, 7.06], [0.0, 4.68, 7.03], [0.0, 4.68, 10.29], [-2.34, 2.34, 10.29], [2.34, 7.01, 13.61], [-0.0, 4.67, 13.61], [-0.0, 4.67, 16.91], [-2.34, 2.34, 16.91], [-2.3, 2.39, 20.21], [0.04, 4.73, 20.15], [0.15, 4.74, 23.38], [-2.15, 2.44, 23.43], [0.45, 3.36, 43.37], [-1.25, 2.78, 42.89], [1.82, 2.26, 42.83], [2.61, 4.07, 42.49], [1.63, 2.19, 41.01], [-0.08, 1.62, 40.55], [2.27, 3.96, 40.59], [-5.52, 12.27, 40.1], [1.86, 3.82, 38.75], [0.15, 3.25, 38.26], [-5.93, 12.13, 38.26], [-1.56, 2.68, 37.75], [-6.37, 11.99, 36.44], [1.27, 2.07, 35.93], [-2.01, 2.54, 35.93], [-0.44, 1.49, 35.42], [3.16, 4.27, 34.11], [1.45, 3.69, 33.6], [-0.89, 1.35, 33.6], [-0.26, 3.11, 33.09], [3.34, 5.89, 31.78], [-6.78, 11.85, 31.27], [-0.7, 2.97, 31.27], [0.85, 1.93, 30.77], [-1.12, 2.83, 29.43], [2.79, 4.14, 29.0], [0.43, 1.78, 28.94], [1.06, 3.58, 28.54], [0.09, 1.69, 27.01], [2.99, 5.82, 26.51], [0.87, 3.48, 26.75], [2.31, 2.45, 26.35], [-0.48, 6.16, 43.37], [-2.19, 5.59, 42.89], [0.89, 5.06, 42.83], [1.67, 6.88, 42.49], [0.69, 4.99, 41.01], [-1.02, 4.42, 40.55], [1.34, 6.77, 40.59], [2.89, 5.72, 40.1], [0.92, 6.63, 38.75], [-0.79, 6.06, 38.26], [2.48, 5.59, 38.26], [-2.5, 5.48, 37.75], [2.04, 5.45, 36.44], [0.33, 4.87, 35.93], [-2.94, 5.34, 35.93], [-1.38, 4.3, 35.42], [2.22, 7.07, 34.11], [0.52, 6.49, 33.6], [-1.82, 4.15, 33.6], [-1.19, 5.91, 33.09], [-2.27, 4.02, 31.78], [1.63, 5.31, 31.27], [-1.64, 5.77, 31.27], [-0.08, 4.73, 30.78], [-2.04, 5.64, 29.44], [1.86, 6.92, 28.97], [-0.51, 4.59, 28.95], [0.16, 6.35, 28.5], [-0.87, 4.47, 27.04], [-2.59, 3.85, 26.6], [-0.13, 6.29, 26.7], [1.24, 5.17, 26.06], [-1.42, 8.97, 43.37], [-3.12, 8.39, 42.89], [-0.05, 7.87, 42.83], [-3.93, 5.01, 42.49], [-0.24, 7.8, 41.01], [-1.95, 7.22, 40.55], [-4.27, 4.9, 40.59], [-2.72, 3.86, 40.1], [-4.68, 4.76, 38.75], [-1.72, 8.86, 38.26], [-3.12, 3.72, 38.26], [-3.43, 8.28, 37.75], [-3.57, 3.58, 36.44], [-0.6, 7.68, 35.93], [-3.88, 8.14, 35.93], [-2.31, 7.1, 35.42], [-3.39, 5.2, 34.11], [-0.42, 9.29, 33.6], [-2.76, 6.96, 33.6], [-2.13, 8.72, 33.09], [-3.2, 6.82, 31.78], [0.7, 8.11, 31.27], [-2.57, 8.58, 31.27], [-1.01, 7.53, 30.78], [-2.99, 8.44, 29.43], [-3.74, 5.07, 28.99], [-1.44, 7.4, 28.97], [-0.77, 9.16, 28.54], [-1.78, 7.28, 27.11], [-3.48, 6.66, 26.57], [-1.05, 9.06, 26.76], [0.34, 8.0, 26.12], [-7.03, 7.1, 43.37], [-4.06, 11.2, 42.89], [-5.66, 6.0, 42.83], [-4.87, 7.81, 42.49], [-5.85, 5.93, 41.01], [-2.89, 10.03, 40.55], [-5.21, 7.7, 40.59], [-3.65, 6.66, 40.1], [-5.62, 7.56, 38.75], [-2.66, 11.66, 38.26], [-4.06, 6.52, 38.26], [-4.37, 11.09, 37.75], [-4.5, 6.39, 36.44], [-1.54, 10.48, 35.93], [-4.81, 10.95, 35.93], [-3.25, 9.9, 35.42], [-4.32, 8.01, 34.11], [-6.03, 7.43, 33.6], [-3.69, 9.76, 33.6], [-3.06, 11.52, 33.09], [-4.14, 9.62, 31.78], [-4.91, 6.24, 31.27], [-3.51, 11.38, 31.27], [-1.95, 10.35, 30.76], [-3.9, 11.26, 29.41], [-4.68, 7.86, 28.93], [-2.34, 10.23, 28.93], [-6.39, 7.3, 28.39], [-2.69, 10.04, 27.05], [-4.43, 9.49, 26.79], [-6.65, 7.19, 26.46], [-5.18, 6.03, 26.11], [-7.96, 9.9, 43.37], [4.35, 4.65, 42.89], [-6.59, 8.8, 42.83], [-5.8, 10.62, 42.49], [-6.79, 8.73, 41.01], [-3.82, 12.83, 40.55], [-6.14, 10.51, 40.59], [-4.59, 9.46, 40.1], [-6.55, 10.37, 38.75], [-8.26, 9.79, 38.26], [-4.99, 9.33, 38.26], [4.05, 4.55, 37.75], [-5.44, 9.19, 36.44], [-7.15, 8.61, 35.93], [3.6, 4.4, 35.93], [-4.18, 12.71, 35.42], [-5.26, 10.81, 34.11], [-6.96, 10.23, 33.6], [-4.63, 12.57, 33.6], [-8.67, 9.65, 33.09], [-5.07, 12.43, 31.78], [-5.84, 9.04, 31.27], [-9.12, 9.51, 31.27], [-7.55, 8.47, 30.76], [4.5, 4.7, 29.42], [-5.61, 10.68, 29.01], [-7.93, 8.33, 28.91], [-7.32, 10.11, 28.54], [-8.28, 8.29, 26.98], [-5.35, 12.39, 26.69], [-7.48, 10.07, 26.73], [-6.08, 9.0, 26.13]], "relaxed_positions_A": [[-2.33, 7.01, 7.06], [-4.67, 4.68, 7.03], [-4.67, 4.68, 10.29], [-2.34, 7.02, 10.29], [-2.34, 7.01, 13.61], [-4.67, 4.67, 13.61], [-4.67, 4.67, 16.91], [-2.34, 7.01, 16.91], [-2.32, 7.04, 20.29], [-4.66, 4.72, 20.27], [-4.51, 4.71, 23.63], [-2.22, 7.07, 23.68], [-7.01, 7.01, 7.06], [-4.67, 9.35, 7.03], [-4.67, 9.35, 10.29], [-7.01, 7.02, 10.29], [-2.34, 11.68, 13.61], [-4.67, 9.35, 13.61], [-4.67, 9.35, 16.91], [-2.34, 11.68, 16.91], [-2.37, 11.64, 20.3], [-4.7, 9.29, 20.27], [-4.86, 9.26, 23.62], [-2.57, 11.6, 23.82], [2.34, 2.34, 7.06], [0.0, 0.01, 7.03], [0.0, 0.01, 10.29], [2.34, 2.34, 10.29], [-7.01, 11.68, 13.61], [0.0, 0.0, 13.61], [0.0, 0.0, 16.91], [-7.01, 11.68, 16.91], [-7.05, 11.63, 20.14], [-4.71, 13.95, 20.19], [4.49, 4.6, 23.42], [2.16, 2.19, 23.27], [-2.33, 2.34, 7.06], [0.0, 4.68, 7.03], [0.0, 4.68, 10.29], [-2.34, 2.34, 10.29], [2.34, 7.01, 13.61], [0.0, 4.67, 13.61], [0.0, 4.67, 16.91], [-2.34, 2.34, 16.91], [-2.3, 2.39, 20.2], [0.03, 4.73, 20.16], [0.15, 4.75, 23.37], [-2.15, 2.45, 23.43], [0.46, 3.36, 43.35], [-1.24, 2.79, 42.87], [1.83, 2.26, 42.81], [2.62, 4.08, 42.48], [1.64, 2.19, 40.99], [-0.07, 1.62, 40.54], [2.28, 3.97, 40.58], [-5.51, 12.27, 40.08], [1.87, 3.83, 38.74], [0.16, 3.25, 38.24], [-5.92, 12.14, 38.24], [-1.55, 2.68, 37.73], [-6.36, 12.0, 36.42], [1.28, 2.07, 35.91], [-1.99, 2.54, 35.91], [-0.43, 1.49, 35.4], [3.17, 4.27, 34.09], [1.46, 3.69, 33.58], [-0.88, 1.35, 33.58], [-0.25, 3.11, 33.08], [3.35, 5.89, 31.76], [-6.77, 11.85, 31.25], [-0.69, 2.97, 31.26], [0.87, 1.93, 30.76], [-1.11, 2.83, 29.42], [2.79, 4.15, 28.98], [0.44, 1.79, 28.93], [1.07, 3.59, 28.53], [0.09, 1.69, 27.0], [2.98, 5.82, 26.53], [0.87, 3.48, 26.74], [2.32, 2.45, 26.35], [-0.47, 6.16, 43.35], [-2.18, 5.59, 42.87], [0.9, 5.06, 42.81], [1.69, 6.88, 42.48], [0.7, 5.0, 40.99], [-1.01, 4.42, 40.54], [1.35, 6.77, 40.58], [2.9, 5.73, 40.08], [0.94, 6.63, 38.74], [-0.78, 6.06, 38.24], [2.49, 5.59, 38.24], [-2.48, 5.48, 37.73], [2.05, 5.45, 36.42], [0.34, 4.87, 35.91], [-2.93, 5.34, 35.91], [-1.37, 4.3, 35.4], [2.23, 7.07, 34.09], [0.53, 6.49, 33.58], [-1.81, 4.16, 33.58], [-1.18, 5.92, 33.08], [-2.26, 4.02, 31.76], [1.65, 5.31, 31.25], [-1.63, 5.78, 31.26], [-0.07, 4.74, 30.76], [-2.03, 5.64, 29.43], [1.87, 6.93, 28.96], [-0.5, 4.6, 28.93], [0.16, 6.36, 28.49], [-0.87, 4.47, 27.04], [-2.6, 3.86, 26.6], [-0.13, 6.3, 26.69], [1.24, 5.17, 26.07], [-1.41, 8.97, 43.35], [-3.11, 8.39, 42.87], [-0.04, 7.87, 42.81], [-3.92, 5.01, 42.48], [-0.23, 7.8, 40.99], [-1.94, 7.23, 40.54], [-4.26, 4.9, 40.58], [-2.71, 3.86, 40.08], [-4.67, 4.76, 38.74], [-1.71, 8.86, 38.24], [-3.11, 3.72, 38.24], [-3.42, 8.29, 37.73], [-3.56, 3.59, 36.42], [-0.59, 7.68, 35.91], [-3.86, 8.15, 35.91], [-2.3, 7.1, 35.4], [-3.37, 5.2, 34.09], [-0.41, 9.3, 33.58], [-2.75, 6.96, 33.58], [-2.12, 8.72, 33.08], [-3.19, 6.82, 31.76], [0.71, 8.11, 31.25], [-2.56, 8.58, 31.26], [-1.0, 7.54, 30.77], [-2.98, 8.45, 29.42], [-3.74, 5.08, 28.97], [-1.43, 7.4, 28.95], [-0.77, 9.16, 28.53], [-1.78, 7.27, 27.1], [-3.48, 6.64, 26.58], [-1.05, 9.06, 26.75], [0.34, 8.0, 26.12], [-7.02, 7.1, 43.35], [-4.05, 11.2, 42.87], [-5.64, 6.0, 42.81], [-4.86, 7.82, 42.48], [-5.84, 5.93, 40.99], [-2.88, 10.03, 40.54], [-5.2, 7.7, 40.58], [-3.64, 6.66, 40.08], [-5.61, 7.57, 38.74], [-2.65, 11.67, 38.24], [-4.05, 6.53, 38.24], [-4.35, 11.09, 37.73], [-4.49, 6.39, 36.42], [-1.53, 10.48, 35.91], [-4.8, 10.95, 35.91], [-3.24, 9.91, 35.4], [-4.31, 8.01, 34.09], [-6.02, 7.43, 33.58], [-3.68, 9.77, 33.58], [-3.05, 11.53, 33.08], [-4.12, 9.63, 31.76], [-4.9, 6.24, 31.25], [-3.5, 11.38, 31.26], [-1.93, 10.35, 30.75], [-3.89, 11.26, 29.4], [-4.68, 7.86, 28.92], [-2.33, 10.23, 28.92], [-6.38, 7.3, 28.38], [-2.69, 10.05, 27.05], [-4.43, 9.49, 26.78], [-6.65, 7.19, 26.46], [-5.19, 6.03, 26.11], [-7.95, 9.9, 43.35], [4.37, 4.66, 42.87], [-6.58, 8.8, 42.81], [-5.79, 10.62, 42.48], [-6.77, 8.73, 40.99], [-3.81, 12.84, 40.54], [-6.13, 10.51, 40.58], [-4.58, 9.47, 40.08], [-6.54, 10.37, 38.74], [-8.25, 9.8, 38.24], [-4.98, 9.33, 38.24], [4.06, 4.55, 37.73], [-5.43, 9.19, 36.42], [-7.13, 8.61, 35.91], [3.61, 4.41, 35.91], [-4.17, 12.71, 35.4], [-5.24, 10.81, 34.09], [-6.95, 10.23, 33.58], [-4.61, 12.57, 33.58], [-8.66, 9.66, 33.08], [-5.06, 12.43, 31.76], [-5.83, 9.05, 31.25], [-9.1, 9.52, 31.26], [-7.54, 8.47, 30.75], [4.51, 4.7, 29.41], [-5.6, 10.69, 29.0], [-7.92, 8.33, 28.9], [-7.31, 10.11, 28.53], [-8.28, 8.29, 26.98], [-5.34, 12.4, 26.69], [-7.47, 10.07, 26.72], [-6.09, 8.99, 26.13]], "largest_force_eV_per_A": 0.057}, "run_times": ["structure search with the learned potential PET-MAD and D3 (208 atoms): 377 s on 16 vCPUs (Intel Xeon).", "r²SCAN+rVV10 potentials and edges of a bulk crystal in our DFT code, 2 runs (2 to 4 atoms): 5 to 7 s each on 16 vCPUs (AMD EPYC, Intel Xeon).", "HSE06 band edges of a bulk crystal in our DFT code, 2 runs (2 to 4 atoms): 6 s each on 16 vCPUs (AMD EPYC).", "r²SCAN+rVV10 relaxation of a slab in our DFT code, 3 runs (48 to 208 atoms): 41 to 1,298 s each on 16 vCPUs (Intel Xeon).", "r²SCAN+rVV10 single point of a slab in our DFT code, 3 runs (48 to 208 atoms): 43 to 1,051 s each on 16 vCPUs (Intel Xeon)."]}